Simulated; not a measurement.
{"property": "segregation of a dopant, solute or vacancy to a planar fault", "host": "Cu", "host_structure": "fcc", "fault": "coherent twin boundary on (1 1 1)", "guest": "interstitial B", "series": ["Interstitials at the coherent twin boundary on (1 1 1) in fcc Cu"], "definition": "A segregation energy is that of the cell with the guest at a site, less that with it at the reference, 5.2 Å from the fault's middle. A negative one means that the fault binds the guest.", "method": "r²SCAN, with plane waves and PAW, in a fixed periodic cell of 192 sites, in which the faults lie 17 Å apart and the guest 8.8 Å from its images. The learned potential PET-MAD, which knows no charge, relaxed 12 starts, in the empty spheres near the fault and far from it. r²SCAN relaxed every atom from 3 starts, among them the potential's lowest forms, keeping each start's symmetry. The plane waves faded out smoothly about a cutoff of 450 eV, with Gaussian smearing of 0.2 eV, and energies are taken to zero width. It was relaxed on 4×4×1 k-points, and its energy is on 7×7×2. The DFT code's search for lower electronic states ran on each final structure, on the coarser mesh, and included magnetic ones. PBEsol and RPBE repeated the main sites as single points on r²SCAN's structures, at 360 and 360 eV. The structures were scaled by 0.997 for PBEsol and 1.027 for RPBE, which brings the pure host to that functional's own volume. There is no spin–orbit coupling, and no vibration or temperature. Neighbours are listed out to 3.08 Å, or to 1.22 times the nearest one's distance if that is more.", "known_errors": "These segregation energies haven't been checked against measurements. Wider or longer cells, or denser k-meshes, moved the energies of ten substitutional solutes in nonmagnetic elemental metals by 0.005 eV (5%) on average, and at most by 0.02. Larger cells weren't tried in compounds. A search with three times the starts and no symmetry changed one of 13 cases drawn at random, none of them an interstitial, by over 0.01 eV. That was Ni in TiN, by 0.06, which can leave its site in several directions. A metal's expansion is an estimate, corrected by the finer mesh's stress and a guessed stiffness, and can differ by 0.05 Å from its relaxed structure's.", "segregation_energy_on_the_lowest_site_found_in_the_fault's_own_layers_eV": {"r2SCAN": -0.071, "PBEsol": -0.072, "RPBE": -0.057}, "agreement": "The methods agree on the sign. They span 0.015, or 22% of their mean size.", "sites": [{"height_ang": -1.04, "segregation_energy_eV": {"r2SCAN": -0.071, "PBEsol": -0.072, "RPBE": -0.057}, "r2SCAN": {"neighbours_ang": "3 Cu at 1.939, 3 Cu at 1.945", "bader_charge_e": -0.25, "segregation_on_the_coarser_mesh_eV": -0.051}}, {"height_ang": -3.09, "segregation_energy_eV": {"r2SCAN": -0.005}, "r2SCAN": {"neighbours_ang": "6 Cu at 1.941", "bader_charge_e": -0.25, "segregation_on_the_coarser_mesh_eV": 0.001}}, {"height_ang": -5.17, "role": "the reference", "stands_at_eV": 0.0, "r2SCAN": {"neighbours_ang": "6 Cu at 1.941", "bader_charge_e": -0.25}}], "relaxation_volume_at_the_reference_from_the_cell's_pressure_r2SCAN_ang3": 10.3, "clean_fault_r2SCAN": {"energy_mJ_per_m2": 24.3, "expansion_along_the_normal_ang": 0.01, "volume_for_each_site_ang3": 11.43}, "perfect_crystal_r2SCAN": {"space_group": "Fm-3m (225)", "unstrained_cell_to_which_the_indices_refer": {"a_ang": 3.576, "b_ang": 3.576, "c_ang": 3.576, "alpha": 90.0, "beta": 90.0, "gamma": 90.0}, "bulk_modulus_at_fixed_shape_and_sites_GPa": 162}, "structures_r2SCAN": {"about": "The atoms are those nearest the guest, in Å from it, with z along the fault's normal.", "cell_ang": [[7.585, -4.379, 0.0], [0.0, 8.759, 0.0], [0.0, 0.0, 33.043]], "at_a_height_of_-1.04_ang": ["B 0.000 0.000 0.000", "Cu -1.362 -0.786 -1.134", "Cu 0.000 1.573 -1.134", "Cu 1.362 -0.786 -1.134", "Cu 1.351 0.780 1.161", "Cu 0.000 -1.560 1.161", "Cu -1.351 0.780 1.161", "Cu 2.528 1.459 -1.032", "Cu 0.000 -2.919 -1.032", "Cu -2.528 1.459 -1.032", "Cu -2.528 -1.460 1.046", "Cu 2.528 -1.460 1.046", "Cu 0.000 2.919 1.046", "Cu 0.000 0.000 -3.141", "Cu -1.268 -0.732 3.174", "Cu 0.000 1.464 3.174", "Cu 1.268 -0.732 3.174", "Cu -1.272 3.675 -1.039", "Cu 2.547 -2.939 -1.039", "Cu 1.267 -3.675 1.056", "Cu -2.549 2.935 1.056", "Cu 1.284 2.202 -3.141", "Cu 2.548 0.011 -3.141", "Cu -1.265 -2.213 -3.141", "Cu 1.265 -2.213 -3.141", "Cu -2.548 0.011 -3.141", "Cu -1.284 2.202 -3.141", "Cu 2.563 1.480 3.168", "Cu 0.000 -2.959 3.168", "Cu -2.563 1.480 3.168"], "at_the_reference": ["B 0.000 0.000 0.000", "Cu 0.000 1.571 -1.139", "Cu -1.361 0.786 1.139", "Cu 1.361 0.786 1.139", "Cu -1.361 -0.786 -1.139", "Cu 1.361 -0.786 -1.139", "Cu 0.000 -1.571 1.139", "Cu 0.000 2.921 1.042", "Cu 2.530 1.461 -1.041", "Cu -2.530 -1.461 1.042", "Cu 0.000 -2.921 -1.041", "Cu 2.530 -1.461 1.042", "Cu -2.530 1.461 -1.041", "Cu 0.000 0.000 3.146", "Cu 0.000 0.000 -3.148", "Cu 2.546 -2.938 -1.045", "Cu 1.271 -3.674 1.046", "Cu -1.272 3.674 -1.045", "Cu -2.546 2.938 1.046", "Cu -2.548 0.011 -3.148", "Cu -2.548 -0.011 3.148", "Cu -1.284 2.201 -3.148", "Cu -1.265 2.212 3.148", "Cu 1.284 2.201 -3.148", "Cu 1.265 2.212 3.148", "Cu 2.548 0.011 -3.148", "Cu 2.548 -0.011 3.148", "Cu -1.265 -2.212 -3.148", "Cu -1.283 -2.202 3.148", "Cu 1.265 -2.212 -3.148"]}, "run_times": ["r²SCAN relaxation of the perfect crystal, in the DFT code (1 atoms): 12 s on 8 vCPUs (AMD EPYC).", "r²SCAN relaxation of a fault, with single points of it and of the perfect crystal, in the DFT code, in which at least one calculation stopped for want of memory (16 atoms): 551 s on 16 vCPUs (AMD EPYC).", "a search of a guest's sites and forms on the learned potential PET-MAD (192 atoms): 102 s on 16 vCPUs (AMD EPYC).", "r²SCAN runs of the wide cell without a guest, in the DFT code, 2 runs (192 atoms): 84 to 359 s each on 16 vCPUs (AMD EPYC).", "r²SCAN relaxation and single point of a guest at one site, in the DFT code, 3 runs (193 atoms): 1,520 to 2,029 s each on 16 vCPUs (AMD EPYC).", "PBEsol search for the perfect crystal's volume, in the DFT code (1 atoms): 4 s on 8 vCPUs (AMD EPYC).", "PBEsol single points on r²SCAN's structures, in the DFT code, 2 runs (193 atoms): 568 to 652 s each on 16 vCPUs (AMD EPYC).", "RPBE search for the perfect crystal's volume, in the DFT code (1 atoms): 6 s on 8 vCPUs (AMD EPYC).", "RPBE single points on r²SCAN's structures, in the DFT code, 2 runs (193 atoms): 476 to 574 s each on 16 vCPUs (AMD EPYC)."]}